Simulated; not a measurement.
{"reaction": "MoO2Br2 + SiH2 → MoO2(SiH2Br)Br", "what": "Insertion in the gas: SiH2 inserts into the Mo–Br bond.", "about": "One reaction of two uncharged molecules in the gas. The first is a precursor for atomic layer or chemical vapour deposition, a fragment of one or the product of its earlier exchanges, and the other a co-reactant, etchant, by-product or radical that it may meet. Such reactions run where doses overlap, and are only analogues of those on a surface. The reaction was listed by rule, so the same pair may react faster in another way, and its molecules may never have been made. Each is taken as a monomer, though some, such as BH3 and many of Al's, dimerise. Formulas show which atoms are joined, and no multiple bonds.", "method": {"program": "PySCF 2.15.1, in Gaussian basis sets with density fitting. Elements beyond Kr have scalar-relativistic core potentials, and lighter ones no relativity.", "search": "The learned potential OrbMol-v2 searched each molecule's shapes, conformers and spins. It sought the path from random guesses with the bonds half made, and by drawing the free molecules together, and followed each saddle down on both sides. Isomers of one complex are taken to interconvert freely.", "structures": "The lowest few forms of each molecule and the lowest path's saddles were relaxed in ωB97X-D3(BJ), in def2-TZVP with def2-SVP on C and H. So were that path's intermediates, and the reactants' complex and the deepest one where the potential binds them by over 34 kJ/mol, in one whole spin. That functional also gave the harmonic vibrations (by finite differences), the dipoles, the Mayer bond orders and the Hirshfeld charges, whose free atoms are spherical, spin-restricted Hartree–Fock ones.", "energies": "Single points on those structures in def2-TZVPD, with no counterpoise correction. ωB97M-V is the main method, and each molecule has the spin that is lowest in it. Open shells are unrestricted, and so is a singlet saddle, pair's complex or molecule with a partly filled d shell, where ωB97X-D3(BJ) finds that lower. Those states were tested for stability only in that functional, from which the others start. The d⁰ molecules of Cr, Ru and Os were tested too, unless a doubt says otherwise, but are taken as open shells only where all four functionals prefer that by 8 kJ/mol or more, since exact exchange favours it. Other singlet molecules are restricted and untested. r²SCAN has no exact exchange, and usually puts barriers too low. Spin–orbit coupling is left out, but for the levels of free O, OH and halogen atoms, which are from separate first-order PBE0 runs in our DFT code.", "CCSD(T)": "On restricted Hartree–Fock orbitals with a frozen core, in def2-TZVPP, plus MP2's change on going to def2-QZVPP. It isn't extrapolated to a complete basis. Transition metals' outer s and p shells, and the d shells of Ga to Br and In to I, are correlated in these valence bases with no counterpoise correction, which overbinds their saddles and complexes (by up to 26 kJ/mol, or 39%, in a few tests in MP2).", "thermal_terms": "Ideal gases at 1 bar, of rigid rotors with unscaled harmonic vibrations, each in one conformer. The entropy of modes under about 100 cm⁻¹ is damped by Grimme's formula. All the methods share these terms.", "rates": "Transition-state theory from the free reactants over each saddle, with Eckart's tunnelling. That is in series with their meeting, as hard spheres 5 Å across, and with the products' parting, by detailed balance with such a meeting (or for a single product, with its falling apart at kT/h). They're forward rates, in the limit of high pressure, with any complex in a steady state. An error of 10 kJ/mol changes one eightfold at 300 °C. The shared entropies' error can be tenfold too, and isn't in the spread.", "starts": "The second search also started from like pairs' saddles."}, "known_errors": ["Against measurements on small molecules, ωB97M-V missed three of our five marks. Its reaction enthalpies are off by 7 kJ/mol on average (8%) in 27 cases with no transition metal, which passed, and by 20 (24%) in 14 with one, which missed. Its 16 rates of abstraction are off threefold on average, which passed. Its 12 other rates are off twentyfold, and their changes between like cases by 106%, which missed. The worst are its only two of transition metals: Ti(NMe2)4 with NH3 is ten million times too slow, for no known reason, and Fe(CO)4 with H2, which changes spin, 20,000 times too fast. Its 20 activation energies are off by 7 kJ/mol (42%), which missed. In that order CCSD(T), which lacks that Ti case, is off by 6%, 16%, elevenfold, eightfold and 21%. Four more cases have no calculated rate. Nearly all the rates are of silanes and germanes, and none is of Mo, W, Ru, Rh or Ir, nor of an exchange between centres, a silylation, an addition to an oxo or a transfer of O.", "In 47 random cases with a rate, most of them small, a separate search from other random starts gave one over ten times higher in 1 (2%), by 300,000 times, and over ten times lower in 2.", "DFT refines only the potential's lowest saddle for a stage, unless that fails. "], "molecules": {"MoO2Br2": {"spin": "singlet", "reacting_bonds": ["Mo–Br 2.38 Å, order 1.03"], "charges_e": ["Mo +0.83"], "dipole_D": 1.25, "symmetry_number": 2}, "SiH2": {"spin": "singlet", "dipole_D": 0.27, "symmetry_number": 2}, "MoO2(SiH2Br)Br": {"spin": "singlet", "reacting_bonds": ["Mo–Si 2.54 Å, order 0.91", "Si–Br 2.22 Å, order 1.12"], "charges_e": ["Mo +0.74", "Si +0.18"], "dipole_D": 1.56, "symmetry_number": 1}}, "the_parted_bond_in_the_product": "Mo–Br 3.65 Å, order 0.07", "reaction_enthalpy_at_298_K_kJ_mol": {"ωB97M-V": -196.3, "PW6B95-D3(BJ)": -202.5, "PBE0-D3(BJ)": -213.2, "r²SCAN-D4": -207.9, "CCSD(T)": -192.2, "range": "21.0 kJ/mol, 10% of their mean size", "signs": "agree"}, "of_which_zero_point_kJ_mol": 15.0, "reaction_entropy_at_298_K_J_mol_K": -142.3, "ωB97M-V_reaction_free_energy_at_1_bar_kJ_mol": {"100 °C": -142.5, "200 °C": -127.1, "300 °C": -111.8, "400 °C": -96.5}, "paths": [{"whole_spin": "singlet", "tries": 130, "path": "The lowest that one search found. A lower one may exist.", "another_search": "Those tries were in two searches, and the other's path is 0.0 powers of ten slower at 300 °C in ωB97M-V.", "stages": [{"no_barrier": "On the potential the free reactants can fall together into an intermediate with both the old and the new bonds with no barrier. ωB97X-D3(BJ) single points at 19 places on that approach, from +1 to -238 kJ/mol over those molecules in their lowest spins, show none over 4 kJ/mol, though one between two of them wouldn't show, and that functional and basis tend to bind more than ωB97M-V does."}, {"saddle_between": "an intermediate with both the old and the new bonds and the product, by descents in DFT", "imaginary_mode_cm-1": "36i", "enthalpy_over_the_free_reactants_at_298_K_kJ_mol": {"ωB97M-V": -188.8, "PW6B95-D3(BJ)": -197.8, "PBE0-D3(BJ)": -206.1, "r²SCAN-D4": -200.8, "CCSD(T)": -185.7, "range": "20.4 kJ/mol, 10% of their mean size", "signs": "agree"}, "of_which_zero_point_kJ_mol": 14.8, "entropy_at_298_K_J_mol_K": -162.7, "parting": ["Mo–Br 3.04 Å, order 0.26"], "forming": ["Mo–Si 2.51 Å, order 0.89", "Si–Br 2.25 Å, order 1.00"], "charge_on_the_first_reactants_atoms_e": -0.12, "structure_Å": "Mo 0.00 0.00 0.00; Br -2.58 -1.59 0.27; Br -1.47 1.77 -0.75; O 0.63 -0.96 -1.21; O 1.27 0.72 0.80; Si -0.75 -1.80 1.57; H -1.12 -1.47 2.96; H -0.22 -3.18 1.46"}], "lowest_complexes_found": [{"what": "an intermediate with both the old and the new bonds", "enthalpy_over_the_free_reactants_at_298_K_kJ_mol": {"ωB97M-V": -185.2, "PW6B95-D3(BJ)": -194.4, "PBE0-D3(BJ)": -202.1, "r²SCAN-D4": -195.5, "range": "16.9 kJ/mol, 9% of their mean size", "signs": "agree"}, "entropy_at_298_K_J_mol_K": -154.5, "parting": ["Mo–Br 2.75 Å, order 0.46"], "forming": ["Mo–Si 2.50 Å, order 0.84", "Si–Br 2.28 Å, order 0.91"], "charge_on_the_first_reactants_atoms_e": -0.14}]}], "rates": {"°C": [100, 200, 300, 400], "log10_rate_constant_cm3_per_molecule_and_s": {"ωB97M-V": [-9.4, -9.3, -9.3, -9.2], "PW6B95-D3(BJ)": [-9.4, -9.3, -9.3, -9.2], "PBE0-D3(BJ)": [-9.4, -9.3, -9.3, -9.2], "r²SCAN-D4": [-9.4, -9.3, -9.3, -9.2], "CCSD(T)": [-9.4, -9.3, -9.3, -9.2], "range": [0.0, 0.0, 0.0, 0.0]}, "ωB97M-V_log10_chance_per_collision": [0.0, 0.0, 0.0, 0.0], "ωB97M-V_limited_at_300_°C_by": "the reactants' meeting, so this is only a ceiling, and the need to line up can make the real rate far lower", "ωB97M-V_tunnelling_factor_at_the_highest_saddle": [1.0, 1.0, 1.0, 1.0]}, "doubts": ["A single product has to lose its energy in collisions, so at a reactor's low pressure the rate can be far lower, or the product may fall apart in another way.", "Some of these results are doubtful; see the notes after them."], "notes_on_the_results": {"doubts": ["In ωB97X-D3(BJ) MoO2(SiH2Br)Br has a singlet form at least 32 kJ/mol lower, in which a new O–Si bond has formed, so it may not last.", "Its highest saddle lies below the free reactants in electronic energy, where transition-state theory overstates the rate."]}, "run_times": ["search over shapes, conformers and spins, with the learned potential OrbMol-v2, 3 runs (3 to 8 atoms): 13 to 25 s each on 4 vCPUs (AMD EPYC, Intel Xeon).", "ωB97X-D3(BJ) relaxations and vibrations, and single points in four functionals, in PySCF, 2 runs (5 to 8 atoms): 280 to 1,062 s each on 8 vCPUs (AMD EPYC).", "ωB97X-D3(BJ) relaxations and vibrations, and single points in four functionals, in PySCF (3 atoms): 13 s on 4 vCPUs (AMD EPYC).", "search for a reaction's path, with the learned potential OrbMol-v2, 2 runs (8 atoms): 92 to 134 s each on 16 vCPUs (AMD EPYC, Intel Xeon).", "ωB97X-D3(BJ) single points along a path, in PySCF, 2 runs (8 atoms): 244 s each on 8 vCPUs (AMD EPYC, Intel Xeon).", "ωB97X-D3(BJ) saddle search and vibrations, and single points in four functionals, in PySCF, 2 runs (8 atoms): 1,633 to 1,709 s each on 8 vCPUs (AMD EPYC).", "ωB97X-D3(BJ) relaxation of a complex, its vibrations, and single points in four functionals, in PySCF, 2 runs (8 atoms): 762 to 915 s each on 8 vCPUs (AMD EPYC, Intel Xeon).", "ωB97X-D3(BJ) relaxation of a complex, in PySCF (8 atoms): 969 s on 8 vCPUs (AMD EPYC).", "CCSD(T) in a triple-zeta basis, and MP2 in that and a quadruple-zeta one, in PySCF, 3 runs (8 atoms): 1,014 to 1,577 s each on 16 vCPUs (AMD EPYC, Intel Xeon).", "CCSD(T) in a triple-zeta basis, and MP2 in that and a quadruple-zeta one, in PySCF (5 atoms): 796 s on 8 vCPUs (AMD EPYC).", "CCSD(T) in a triple-zeta basis, and MP2 in that and a quadruple-zeta one, in PySCF (3 atoms): 7 s on 4 vCPUs (AMD EPYC)."]}